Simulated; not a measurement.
{"subject": "Diffusion of Sn along the coincidence interface of Cu(111) with Ti-terminated TiN(111)", "series": ["Solutes and the host's own atoms diffusing along the coincidence interface of Cu(111) with Ti-terminated TiN(111), in which the moving element changes", "Diffusion of Sn along interfaces of Cu (fcc), in which the liner or cap changes"], "method": "Plane-wave PAW r²SCAN, at a cutoff of 510 eV, with no spin–orbit coupling, zero-point energy, tunnelling or entropy. The periodic cell has 147 sites and one defect, 8.8 Å from its images. Its size is fixed, as are the atoms at its second interface, 14.7 Å away through the Cu and 9.6 Å on the other side. The perfect crystal's cell has 108 sites, and meshes that are about as dense. A learned potential proposed the defect's forms and the hops between them, some of several atoms at once, from 4.5 Å into the Cu, where heights are negative, to 1.0 Å beyond the interface. The guest wasn't tried on the sites of the TiN or inside that, where it may lie lower. An optimiser of ours then relaxed on r²SCAN's forces the forms that might be lowest, and the forms and saddles of the lowest routes, aiming at 0.03 eV/Å, on 6 k-points and with a Gaussian smearing of 0.25 eV. Those runs had no spin. Hops in which atoms pass from site to site in a ring round the cell were left out. Each relaxed hop was traced from end to end, in steps that move no atom by more than about 1 Å, so a short one may have no points but its ends and its top. No frequencies were calculated. Each energy is a single point on 35 k-points, with a search for lower electronic states, extrapolated from a smearing of 0.15 eV. There the program solves a few k-points and interpolates to the rest, and the search's trials take a coarser mesh. The other methods are such single points on r²SCAN's deciding structures, on 35 k-points, scaled to their own volume of Cu: PBEsol (480 eV, lengths × 0.9964) and RPBE (480 eV, lengths × 1.0269). Lengths, charges and moments are r²SCAN's. A route is a chain of hops that carries Sn on without end, at least partly along the named direction, and its migration barrier is its highest point over that defect's lowest form. A guest and its vacancy or extra atom travel together, within about half the cell's width, so routes on which they part are left out. Each activation energy counts from the lowest state in its own cell, so where the interface binds the mover it can have a higher one than the crystal and still carry more. An activation energy adds the cost of forming that defect from the lowest state of Sn in the same cell, with the host's atoms taken from or given to the perfect crystal.", "known_errors": "In random cases without a gap, a second search, twice as hard and on another potential, changed the easiest direction's value by 0.03 eV on average (2% of the mean value), and by over 0.1 eV in 4 of 32, and the other direction's by 0.02 eV on average (1% of the mean value), and by over 0.1 eV in 3 of 32. In tests, mostly of metals' grain boundaries, a new search in a cell of about twice the area changed the easiest direction's value by 0.15 eV on average (8% of the mean value), and by over 0.1 eV in 7 of 12, and the other direction's by 0.13 eV on average (6% of the mean value), and by over 0.1 eV in 3 of 11. One ordered boundary or interface at 0 K isn't a real one, which is more disordered and has many routes.", "lab_check": "This sort missed its lab check, of activation energies along wires' interfaces. Differences between liners or caps were off by 0.39 eV, or 128% of their measured size. Real liners and caps are often amorphous, and ours are crystals.", "clean_interface": {"method": "r²SCAN", "surface_cells_of_wire_and_partner": [4, 3], "angle_between_their_shortest_lattice_vectors_deg": 30.0, "wire_strain_percent": 0, "partner_principal_strains_percent": [-2.4, -2.4], "wire_thickness_A": 14.7, "partner_thickness_A": 9.6, "wire_atoms_in_a_full_layer": 12, "wire_atoms_added_at_the_interface": 0, "wires_outer_layers": [{"atoms": 12, "spacing_from_the_partners_first_layer_A": 2.27}], "pairs_across_the_interface": {"Cu-N": {"shortest_A": 3.52}, "Cu-Ti": {"shortest_A": 2.5, "within_3.5_A": {"pairs_per_nm2": 54.2, "mean_A": 2.87}}}, "work_of_separation_J_m2": 3.65, "work_of_parting_one_layer_within_the_wire_J_m2": 3.0, "found_by": "learned potentials' searches over translations and the number of the wire's atoms, with the lowest forms relaxed in r²SCAN. The orientation and termination were chosen, and the interface was kept sharp."}, "in_the_perfect_crystal": [{"defect": "Sn on a site", "searched": {"PET-MAD": {"starts": 5, "forms": 1}, "r²SCAN": {"forms": 1}}, "forms": [{"form": "A", "Sn": {"neighbours_A": {"Cu": [2.61, 2.61, 2.61, 2.61, 2.62, 2.62, 2.62, 2.62, 2.62, 2.62, 2.62, 2.62]}, "next_atom_beyond_those_A": 3.59, "Voronoi_volume_A3": 12.7, "from_the_nearest_Cu_site_A": 0.0, "Bader_charge_e": 0.35}, "over_the_lowest_form_eV": {"r²SCAN": 0.0}}], "lowest_form_over_the_lowest_state_of_Sn_here_eV": {"r²SCAN": 0.0, "PBEsol": 0.0, "RPBE": 0.0}}, {"defect": "Sn in place of Cu, with one Cu vacancy", "searched": {"PET-MAD": {"starts": 20, "forms": 6, "paths": 10}, "r²SCAN": {"forms": 2, "paths": 2, "further_tops_looked_at": 1}}, "forms": [{"form": "A", "Sn": {"neighbours_A": {"Cu": [2.56, 2.56, 2.56, 2.56, 2.61, 2.61, 2.68, 2.68, 2.68, 2.68, 2.74]}, "next_atom_beyond_those_A": 3.41, "Voronoi_volume_A3": 14.0, "from_the_nearest_Cu_site_A": 0.2, "Bader_charge_e": 0.36}, "emptiest_Cu_site_before_it_was_emptied": {"neighbours_A": {"Cu": [2.53, 2.53, 2.53, 2.53, 2.53, 2.53, 2.53, 2.53, 2.53, 2.53, 2.53, 2.53]}, "next_atom_beyond_those_A": 3.58, "Voronoi_volume_A3": 11.4}, "nearest_atom_to_that_site_now_A": 2.33, "Sn_to_that_A": 2.33, "over_the_lowest_form_eV": {"r²SCAN": 0.0}}, {"form": "B", "Sn": {"neighbours_A": {"Cu": [2.61, 2.61, 2.61, 2.61, 2.61, 2.62, 2.62, 2.62, 2.63, 2.63, 2.63, 2.63]}, "next_atom_beyond_those_A": 3.57, "Voronoi_volume_A3": 12.7, "from_the_nearest_Cu_site_A": 0.02, "Bader_charge_e": 0.35}, "emptiest_Cu_site_before_it_was_emptied": {"neighbours_A": {"Cu": [2.53, 2.53, 2.53, 2.53, 2.53, 2.53, 2.53, 2.53, 2.53, 2.53, 2.53, 2.53]}, "next_atom_beyond_those_A": 3.58, "Voronoi_volume_A3": 11.4}, "nearest_atom_to_that_site_now_A": 2.43, "Sn_to_that_A": 4.36, "over_the_lowest_form_eV": {"r²SCAN": 0.33}}], "lowest_form_over_the_lowest_state_of_Sn_here_eV": {"r²SCAN": 0.82, "PBEsol": 0.91, "RPBE": 0.72}, "main_hops": [{"hop": 1, "between_forms": ["A", "A"], "atoms_that_move_A": [["Sn", 2.13]], "Sn_at_the_top": {"neighbours_A": {"Cu": [2.45, 2.45, 2.45, 2.45, 2.79, 2.79, 2.79, 2.79]}, "next_atom_beyond_those_A": 3.32, "Voronoi_volume_A3": 15.6, "Bader_charge_e": 0.43}, "top_over_its_two_ends_eV": {"r²SCAN": [0.51, 0.51]}, "top_over_the_lowest_form_eV": {"r²SCAN": 0.51}}, {"hop": 2, "between_forms": ["A", "B"], "atoms_that_move_A": [["Cu", 2.42]], "Cu_at_the_top": {"neighbours_A": {"Cu": [2.33, 2.34, 2.35, 2.35]}, "next_atom_beyond_those_A": 2.73, "Voronoi_volume_A3": 14.5, "Bader_charge_e": 0.07}, "top_over_its_two_ends_eV": {"r²SCAN": [0.86, 0.52]}, "top_over_the_lowest_form_eV": {"r²SCAN": 0.86}}], "lowest_route_in_any_direction": {"hops_in_a_repeat": 7, "repeat_A": 2.53, "highest_hop": 2, "migration_barrier_eV": {"r²SCAN": 0.86, "PBEsol": 0.86, "RPBE": 0.73}}}, {"defect": "Sn as an interstitial, or on a site beside an interstitial Cu atom", "not_calculated": "The learned potential put this defect's forms, and any routes that it found, over 1 eV above another's."}], "at_the_interface": [{"defect": "Sn on a site", "searched": {"PET-MAD": {"starts": 20, "forms": 4}, "r²SCAN": {"forms": 3}}, "forms": [{"form": "A", "Sn": {"height_A": -1.13, "neighbours_A": {"Cu": [2.51, 2.51, 2.51, 2.65, 2.65, 2.65, 2.7, 2.7, 2.7], "Ti": [2.84, 2.84, 2.85]}, "next_atom_beyond_those_A": 3.62, "Voronoi_volume_A3": 13.5, "from_the_nearest_Cu_site_A": 0.06}, "over_the_lowest_form_eV": {"r²SCAN": 0.0}}, {"form": "B", "Sn": {"height_A": -1.15, "neighbours_A": {"Cu": [2.49, 2.57, 2.61, 2.62, 2.64, 2.67, 2.67, 2.69, 2.7], "Ti": [2.67, 3.03, 3.04]}, "next_atom_beyond_those_A": 3.46, "Voronoi_volume_A3": 13.7, "from_the_nearest_Cu_site_A": 0.17}, "over_the_lowest_form_eV": {"r²SCAN": 0.08}}], "lowest_form_over_the_lowest_state_of_Sn_here_eV": {"r²SCAN": 0.0, "PBEsol": 0.0, "RPBE": 0.0}}, {"defect": "Sn in place of Cu, with one Cu vacancy", "searched": {"PET-MAD": {"starts": 96, "forms": 68, "paths": 198}, "r²SCAN": {"forms": 15, "paths": 14, "further_tops_looked_at": 5}}, "forms": [{"form": "A", "Sn": {"height_A": -1.11, "neighbours_A": {"Cu": [2.55, 2.58, 2.59, 2.59, 2.6, 2.64, 2.78, 2.92], "Ti": [2.75, 2.77, 3.16]}, "next_atom_beyond_those_A": 3.33, "Voronoi_volume_A3": 15.2, "from_the_nearest_Cu_site_A": 0.56, "Bader_charge_e": -0.21}, "emptiest_Cu_site_before_it_was_emptied": {"height_A": -1.16, "neighbours_A": {"Cu": [2.4, 2.49, 2.53, 2.53, 2.54, 2.54, 2.54, 2.59, 2.66], "Ti": [2.5]}, "next_atom_beyond_those_A": 3.12, "Voronoi_volume_A3": 12.5}, "nearest_atom_to_that_site_now_A": 1.84, "Sn_to_that_A": 1.84, "over_the_lowest_form_eV": {"r²SCAN": 0.0}}, {"form": "B", "Sn": {"height_A": -1.13, "neighbours_A": {"Cu": [2.56, 2.56, 2.57, 2.58, 2.6, 2.7, 2.82, 2.91], "Ti": [2.68, 2.84]}, "next_atom_beyond_those_A": 3.23, "Voronoi_volume_A3": 15.2, "from_the_nearest_Cu_site_A": 0.6, "Bader_charge_e": -0.2}, "emptiest_Cu_site_before_it_was_emptied": {"height_A": -1.16, "neighbours_A": {"Cu": [2.4, 2.49, 2.53, 2.53, 2.54, 2.54, 2.54, 2.59, 2.66], "Ti": [2.5]}, "next_atom_beyond_those_A": 3.12, "Voronoi_volume_A3": 12.5}, "nearest_atom_to_that_site_now_A": 2.05, "Sn_to_that_A": 2.16, "over_the_lowest_form_eV": {"r²SCAN": 0.08}}, {"form": "C", "Sn": {"height_A": -1.12, "neighbours_A": {"Cu": [2.53, 2.57, 2.59, 2.59, 2.67, 2.7, 2.7, 2.88], "Ti": [2.68, 2.85]}, "next_atom_beyond_those_A": 3.3, "Voronoi_volume_A3": 15.2, "from_the_nearest_Cu_site_A": 0.54, "Bader_charge_e": -0.18}, "emptiest_Cu_site_before_it_was_emptied": {"height_A": -1.16, "neighbours_A": {"Cu": [2.4, 2.49, 2.53, 2.53, 2.54, 2.54, 2.54, 2.59, 2.66], "Ti": [2.5]}, "next_atom_beyond_those_A": 3.12, "Voronoi_volume_A3": 12.5}, "nearest_atom_to_that_site_now_A": 2.07, "Sn_to_that_A": 2.22, "over_the_lowest_form_eV": {"r²SCAN": 0.1}}, {"form": "D", "Sn": {"height_A": -1.14, "neighbours_A": {"Cu": [2.54, 2.56, 2.62, 2.67, 2.67, 2.68, 2.7, 2.71, 2.73], "Ti": [2.68, 2.89]}, "next_atom_beyond_those_A": 3.23, "Voronoi_volume_A3": 14.2, "from_the_nearest_Cu_site_A": 0.45, "Bader_charge_e": -0.11}, "emptiest_Cu_site_before_it_was_emptied": {"height_A": -1.16, "neighbours_A": {"Cu": [2.4, 2.49, 2.53, 2.53, 2.54, 2.54, 2.54, 2.59, 2.66], "Ti": [2.5]}, "next_atom_beyond_those_A": 3.12, "Voronoi_volume_A3": 12.5}, "nearest_atom_to_that_site_now_A": 1.73, "Sn_to_that_A": 3.8, "over_the_lowest_form_eV": {"r²SCAN": 0.48}}, {"form": "E", "Sn": {"height_A": -1.18, "neighbours_A": {"Cu": [2.53, 2.54, 2.59, 2.65, 2.66, 2.67, 2.7, 2.77, 2.84], "Ti": [2.61]}, "next_atom_beyond_those_A": 3.18, "Voronoi_volume_A3": 14.2, "from_the_nearest_Cu_site_A": 0.08, "Bader_charge_e": -0.06}, "emptiest_Cu_site_before_it_was_emptied": {"height_A": -1.16, "neighbours_A": {"Cu": [2.4, 2.49, 2.53, 2.53, 2.54, 2.54, 2.54, 2.59, 2.66], "Ti": [2.5]}, "next_atom_beyond_those_A": 3.12, "Voronoi_volume_A3": 12.5}, "nearest_atom_to_that_site_now_A": 1.93, "Sn_to_that_A": 5.01, "over_the_lowest_form_eV": {"r²SCAN": 0.69}}], "lowest_form_over_the_lowest_state_of_Sn_here_eV": {"r²SCAN": 0.37, "PBEsol": 0.49, "RPBE": 0.42}, "main_hops": [{"hop": 1, "between_forms": ["D", "B"], "atoms_that_move_A": [["Cu", 1.82], ["Sn", 1.73], ["Cu", 0.89]], "Sn_at_the_top": {"height_A": -1.11, "neighbours_A": {"Cu": [2.55, 2.57, 2.58, 2.58, 2.62, 2.78, 2.79, 2.93, 3.08, 3.12], "Ti": [2.72, 2.87, 3.04]}, "next_atom_beyond_those_A": 3.67, "Voronoi_volume_A3": 14.6, "Bader_charge_e": -0.16}, "top_over_its_two_ends_eV": {"r²SCAN": [0.21, 0.61]}, "top_over_the_lowest_form_eV": {"r²SCAN": 0.69}}, {"hop": 2, "between_forms": ["E", "one that isn't listed"], "atoms_that_move_A": [["Cu", 1.18], ["Cu", 0.98]], "Cu_at_the_top": {"height_A": -1.04, "neighbours_A": {"Cu": [2.33, 2.36, 2.44, 2.44, 2.46, 2.66, 2.85], "Ti": [2.6, 2.72]}, "next_atom_beyond_those_A": 3.12, "Voronoi_volume_A3": 13.4, "Bader_charge_e": -0.36}, "top_over_the_lowest_form_eV": {"r²SCAN": 0.81}}, {"hop": 3, "between_forms": ["E", "C"], "atoms_that_move_A": [["Cu", 2.45]], "Cu_at_the_top": {"height_A": -1.08, "neighbours_A": {"Cu": [2.28, 2.38, 2.41, 2.63, 2.75], "Ti": [2.56, 2.72]}, "next_atom_beyond_those_A": 3.05, "Voronoi_volume_A3": 15.0, "Bader_charge_e": -0.4}, "top_over_its_two_ends_eV": {"r²SCAN": [0.13, 0.72]}, "top_over_the_lowest_form_eV": {"r²SCAN": 0.82}}, {"hop": 4, "between_forms": ["B", "E"], "atoms_that_move_A": [["Cu", 2.51]], "Cu_at_the_top": {"height_A": -1.1, "neighbours_A": {"Cu": [2.32, 2.36, 2.37, 2.65, 2.91], "Ti": [2.5, 2.83]}, "next_atom_beyond_those_A": 3.03, "Voronoi_volume_A3": 14.9, "Bader_charge_e": -0.39}, "top_over_its_two_ends_eV": {"r²SCAN": [0.78, 0.18]}, "top_over_the_lowest_form_eV": {"r²SCAN": 0.87}}], "lowest_route_along_[-101]": {"highest_hop": 4, "migration_barrier_eV": {"r²SCAN": 0.87, "PBEsol": 0.85, "RPBE": 0.7}}, "lowest_route_along_[1-21]": {"highest_hop": 4, "migration_barrier_eV": {"r²SCAN": 0.87, "PBEsol": 0.85, "RPBE": 0.7}}}, {"defect": "Sn as an interstitial, or on a site beside an interstitial Cu atom", "not_calculated": "The learned potential put this defect's forms, and any routes that it found, over 1 eV above another's."}], "result": {"in the perfect crystal": {"carried_in_r²SCAN_by": "Sn in place of Cu, with one Cu vacancy", "activation_energy_eV": {"r²SCAN": 1.68, "PBEsol": 1.78, "RPBE": 1.46}}, "along [-101]": {"carried_in_r²SCAN_by": "Sn in place of Cu, with one Cu vacancy", "activation_energy_eV": {"r²SCAN": 1.23, "PBEsol": 1.34, "RPBE": 1.11}}, "along [1-21]": {"carried_in_r²SCAN_by": "Sn in place of Cu, with one Cu vacancy", "activation_energy_eV": {"r²SCAN": 1.23, "PBEsol": 1.34, "RPBE": 1.11}}, "segregation_energy_eV_negative_if_bound": {"r²SCAN": -0.36, "PBEsol": -0.38, "RPBE": -0.41}, "easiest_top_over_the_lowest_state_in_the_perfect_crystal_eV": {"r²SCAN": 0.87, "PBEsol": 0.96, "RPBE": 0.7}, "easiest_direction_less_the_perfect_crystal_eV": {"r²SCAN": -0.45, "PBEsol": -0.43, "RPBE": -0.34}, "agreement": "The methods agree on the sign. In r²SCAN, PBEsol and RPBE the activation energy is lower along the interface. They span 0.11 eV, or 24% of the largest.", "with_the_segregation_energy_counted": {"about": "That difference plus the segregation energy is the change in the activation energy of the flux of Sn, while it's dilute and in equilibrium with the perfect crystal. A strongly bound one soon fills its sites, and then gains less.", "easiest_direction_less_the_perfect_crystal_eV": {"r²SCAN": -0.8, "PBEsol": -0.81, "RPBE": -0.75}, "agreement": "The methods agree on the sign. In r²SCAN, PBEsol and RPBE that flux has a lower activation energy along the interface. They span 0.06 eV, or 7% of the largest."}, "log10_rates": {"about": "The common logarithm of (kT/h) exp(−E/kT), per second, with that activation energy as E. The prefactor is assumed, and entropies and correlation are left out, so it may be off by a few powers of ten.", "at_100_C": {"easiest direction": {"r²SCAN": -3.7, "PBEsol": -5.2, "RPBE": -2.1, "spread": 3.1}, "perfect crystal": {"r²SCAN": -9.8, "PBEsol": -11.2, "RPBE": -6.8, "spread": 4.4}}, "at_400_C": {"easiest direction": {"r²SCAN": 3.9, "PBEsol": 3.1, "RPBE": 4.8, "spread": 1.7}, "perfect crystal": {"r²SCAN": 0.6, "PBEsol": -0.2, "RPBE": 2.2, "spread": 2.4}}}}, "structures": {"of": "Sn in place of Cu, with one Cu vacancy, at the interface, relaxed in r²SCAN", "cell_A": [[7.5849, 4.3791, 0.0], [-7.5849, 4.3791, 0.0], [0.0, 0.0, 24.2582]], "interface_at_z_A": 12.13, "symbols": "N N N Ti Ti Ti N N N Ti Ti Ti N N N Ti Ti Ti Cu Cu Cu Cu Cu Cu Cu Cu Cu Cu Cu Cu Ti Ti Ti N N N Ti Ti Ti N N N Ti Ti Ti Ti Ti Ti N N N Ti Ti Ti N N N Ti Ti Ti Ti Ti Ti N N N Ti Ti Ti N N N Ti Ti Ti Cu Cu Cu Cu Cu Cu Cu Cu Cu Cu Cu Cu Cu Cu Cu Cu Cu Cu Cu Cu Cu Cu Cu Cu Cu Cu Cu Cu Cu Cu Cu Cu Cu Cu Cu Cu Cu Cu Cu Cu Cu Cu Cu Cu Cu Cu Cu Cu Cu Cu Cu Cu Cu Cu Cu Cu Cu Cu Cu Cu Cu Cu Cu Cu Cu Cu Cu Cu Cu Cu Sn", "lowest_form_A": [[-1.7, 2.94, 19.38], [0.83, 1.48, 19.42], [3.36, 0.02, 19.42], [2.54, 1.51, 20.56], [-2.52, 4.37, 20.56], [-0.04, 2.94, 20.56], [-4.22, 7.32, 19.38], [-1.7, 5.86, 19.42], [0.83, 4.4, 19.42], [0.01, 5.89, 20.56], [-5.05, 8.75, 20.56], [-2.57, 7.32, 20.56], [0.83, 7.32, 19.38], [3.36, 5.86, 19.42], [5.89, 4.4, 19.42], [5.06, 5.89, 20.56], [0.01, 8.75, 20.56], [2.49, 7.32, 20.56], [0.97, 2.94, 22.84], [2.03, 0.63, 22.84], [4.56, 0.86, 22.84], [-1.7, 2.94, 22.77], [-1.56, 7.32, 22.84], [-0.5, 5.01, 22.84], [2.03, 5.24, 22.84], [-4.22, 7.32, 22.77], [3.5, 7.32, 22.84], [4.56, 5.01, 22.84], [7.08, 5.24, 22.84], [0.83, 7.32, 22.77], [2.52, 1.51, 13.27], [-2.52, 4.38, 13.26], [-0.01, 2.98, 13.34], [-0.86, 1.49, 14.42], [1.65, 0.05, 14.4], [1.68, 2.95, 14.45], [3.36, 0.03, 15.64], [-1.7, 2.96, 15.67], [0.82, 1.48, 15.64], [-0.01, 0.03, 16.91], [-0.01, 2.95, 16.92], [2.51, 1.49, 16.92], [1.67, 2.94, 18.19], [-0.85, 1.48, 18.19], [1.68, 0.03, 18.18], [-0.02, 5.92, 13.26], [-5.05, 8.75, 13.26], [-2.56, 7.34, 13.27], [-3.38, 5.86, 14.42], [-0.86, 4.43, 14.44], [-0.86, 7.36, 14.4], [0.83, 4.42, 15.65], [-4.22, 7.33, 15.66], [-1.7, 5.87, 15.64], [-2.54, 4.41, 16.92], [-2.54, 7.33, 16.92], [-0.01, 5.87, 16.91], [-0.86, 7.32, 18.18], [-3.38, 5.86, 18.19], [-0.85, 4.41, 18.19], [5.02, 5.89, 13.33], [-0.02, 8.8, 13.12], [2.48, 7.35, 13.26], [1.67, 5.87, 14.41], [4.2, 4.41, 14.44], [4.18, 7.34, 14.44], [5.9, 4.41, 15.64], [0.82, 7.34, 15.63], [3.35, 5.87, 15.65], [2.52, 4.41, 16.92], [2.51, 7.33, 16.91], [5.04, 5.87, 16.92], [4.2, 7.32, 18.19], [1.68, 5.86, 18.19], [4.21, 4.41, 18.19], [2.14, 2.14, 0.65], [3.39, -0.03, 0.66], [0.83, -0.04, 0.65], [-0.39, 2.19, 0.65], [3.41, 1.39, 2.72], [2.14, 3.57, 2.72], [-0.38, 3.58, 2.71], [0.88, 1.39, 2.71], [-0.36, 0.61, 4.77], [-1.62, 2.81, 4.76], [0.91, 2.81, 4.77], [2.17, 0.62, 4.79], [0.93, -0.15, 6.88], [-0.33, 2.03, 6.82], [2.18, 2.04, 6.86], [3.46, -0.16, 6.84], [-0.26, 3.45, 8.84], [0.94, 1.26, 8.97], [3.43, 1.27, 8.9], [2.24, 3.47, 8.92], [1.19, 2.67, 11.08], [2.24, 0.4, 11.02], [-0.38, 6.52, 0.65], [0.86, 4.35, 0.66], [-1.7, 4.34, 0.65], [-2.92, 6.57, 0.66], [0.89, 5.77, 2.72], [-0.39, 7.95, 2.72], [-2.91, 7.96, 2.72], [-1.64, 5.76, 2.7], [-2.89, 4.99, 4.76], [-4.15, 7.18, 4.78], [-1.62, 7.17, 4.77], [-0.35, 5.0, 4.76], [-1.59, 4.23, 6.81], [-2.87, 6.4, 6.84], [-0.33, 6.42, 6.83], [0.95, 4.24, 6.83], [-2.83, 7.79, 8.91], [-1.55, 5.65, 8.88], [0.94, 5.68, 8.89], [-0.3, 7.85, 8.95], [-1.42, 7.01, 11.01], [-0.25, 4.8, 10.99], [-2.85, 4.99, 10.89], [-4.05, 7.07, 11.05], [4.68, 6.52, 0.64], [5.92, 4.35, 0.66], [3.36, 4.34, 0.65], [2.13, 6.57, 0.66], [5.95, 5.77, 2.71], [4.67, 7.95, 2.7], [2.14, 7.97, 2.72], [3.42, 5.77, 2.7], [2.18, 5.0, 4.77], [0.91, 7.19, 4.78], [3.44, 7.19, 4.76], [4.7, 4.99, 4.76], [3.47, 4.22, 6.84], [2.2, 6.42, 6.83], [4.73, 6.42, 6.8], [5.99, 4.2, 6.82], [2.23, 7.82, 8.92], [3.5, 5.64, 8.88], [5.99, 5.59, 8.81], [4.76, 7.85, 8.86], [3.61, 7.05, 11.01], [4.76, 4.7, 11.04], [2.22, 5.01, 10.9], [0.98, 7.1, 11.05], [-1.39, 2.47, 11.02]], "top_of_the_easiest_route_A": [[-1.7, 2.94, 19.38], [0.83, 1.48, 19.42], [3.36, 0.02, 19.42], [2.54, 1.51, 20.56], [-2.52, 4.37, 20.56], [-0.04, 2.94, 20.56], [-4.22, 7.32, 19.38], [-1.7, 5.86, 19.42], [0.83, 4.4, 19.42], [0.01, 5.89, 20.56], [-5.05, 8.75, 20.56], [-2.57, 7.32, 20.56], [0.83, 7.32, 19.38], [3.36, 5.86, 19.42], [5.89, 4.4, 19.42], [5.06, 5.89, 20.56], [0.01, 8.75, 20.56], [2.49, 7.32, 20.56], [0.97, 2.94, 22.84], [2.03, 0.63, 22.84], [4.56, 0.86, 22.84], [-1.7, 2.94, 22.77], [-1.56, 7.32, 22.84], [-0.5, 5.01, 22.84], [2.03, 5.24, 22.84], [-4.22, 7.32, 22.77], [3.5, 7.32, 22.84], [4.56, 5.01, 22.84], [7.08, 5.24, 22.84], [0.83, 7.32, 22.77], [2.58, 1.48, 13.26], [-2.51, 4.39, 13.26], [-0.03, 2.85, 13.36], [-0.85, 1.43, 14.47], [1.7, 0.01, 14.43], [1.69, 2.92, 14.43], [3.38, 0.01, 15.64], [-1.69, 2.93, 15.66], [0.86, 1.46, 15.67], [-0.0, 0.0, 16.92], [-0.0, 2.93, 16.92], [2.54, 1.47, 16.92], [1.68, 2.94, 18.19], [-0.85, 1.47, 18.19], [1.68, 0.02, 18.19], [0.06, 5.82, 13.25], [-5.04, 8.75, 13.27], [-2.51, 7.3, 13.14], [-3.34, 5.86, 14.41], [-0.83, 4.38, 14.42], [-0.84, 7.29, 14.4], [0.85, 4.38, 15.65], [-4.2, 7.31, 15.63], [-1.67, 5.85, 15.62], [-2.53, 4.39, 16.92], [-2.53, 7.3, 16.91], [-0.0, 5.85, 16.91], [-0.85, 7.31, 18.18], [-3.37, 5.85, 18.18], [-0.85, 4.4, 18.19], [5.08, 5.86, 13.27], [0.02, 8.74, 13.3], [2.51, 7.3, 13.28], [1.7, 5.83, 14.44], [4.24, 4.38, 14.4], [4.22, 7.31, 14.42], [5.9, 4.38, 15.64], [0.85, 7.3, 15.65], [3.38, 5.85, 15.64], [2.53, 4.39, 16.91], [2.53, 7.31, 16.91], [5.06, 5.84, 16.92], [4.2, 7.32, 18.19], [1.68, 5.85, 18.18], [4.21, 4.4, 18.18], [2.08, 2.23, 0.65], [3.32, 0.06, 0.66], [0.76, 0.05, 0.65], [-0.46, 2.28, 0.65], [3.28, 1.56, 2.71], [2.02, 3.74, 2.7], [-0.51, 3.75, 2.7], [0.76, 1.55, 2.7], [-0.53, 0.86, 4.78], [-1.8, 3.05, 4.74], [0.72, 3.06, 4.75], [1.98, 0.86, 4.78], [0.68, 0.16, 6.88], [-0.58, 2.36, 6.8], [1.94, 2.36, 6.81], [3.2, 0.16, 6.84], [-0.66, 3.87, 8.79], [0.62, 1.67, 8.88], [3.14, 1.66, 8.89], [2.0, 3.89, 8.82], [1.76, 1.0, 10.95], [-0.71, 0.99, 11.08], [-0.45, 6.61, 0.66], [0.8, 4.44, 0.65], [-1.77, 4.43, 0.64], [-2.99, 6.66, 0.65], [0.77, 5.94, 2.72], [-0.51, 8.11, 2.73], [-3.03, 8.12, 2.72], [-1.78, 5.93, 2.7], [-3.09, 5.24, 4.76], [-4.34, 7.43, 4.76], [-1.8, 7.42, 4.79], [-0.54, 5.25, 4.76], [-1.85, 4.55, 6.77], [-3.13, 6.74, 6.81], [-0.57, 6.73, 6.89], [0.7, 4.56, 6.81], [-3.1, 8.19, 8.9], [-1.94, 6.02, 8.83], [0.64, 6.03, 9.01], [-0.62, 8.19, 9.06], [-1.07, 6.1, 11.03], [-1.87, 3.17, 11.03], [-3.29, 5.42, 11.0], [-4.33, 7.53, 11.02], [4.61, 6.6, 0.66], [5.85, 4.44, 0.66], [3.3, 4.43, 0.65], [2.06, 6.66, 0.65], [5.82, 5.93, 2.71], [4.54, 8.12, 2.71], [2.02, 8.12, 2.72], [3.29, 5.93, 2.71], [2.0, 5.24, 4.77], [0.72, 7.42, 4.81], [3.25, 7.42, 4.78], [4.53, 5.24, 4.78], [3.25, 4.56, 6.81], [1.95, 6.72, 6.87], [4.5, 6.74, 6.82], [5.77, 4.53, 6.87], [1.91, 8.21, 8.94], [3.22, 6.06, 8.89], [5.71, 6.03, 8.9], [4.47, 8.24, 8.87], [3.34, 7.67, 10.96], [4.45, 5.24, 10.94], [2.09, 5.66, 11.06], [0.74, 7.62, 11.11], [0.67, 3.62, 10.96]]}, "run_times": ["search for forms and paths on the learned potential PET-MAD, 17 runs (107 to 147 atoms): 2 to 6,841 s each on 8 vCPUs (AMD EPYC, Intel Xeon).", "search for forms and paths on the learned potential PET-MAD, 3 runs (146 to 148 atoms): 34 to 2,007 s each on 16 vCPUs (AMD EPYC).", "force constants on the learned potential PET-MAD, from which DFT's optimiser starts, 12 runs (146 to 147 atoms): 49 to 167 s each on 8 vCPUs (AMD EPYC, Intel Xeon).", "r²SCAN relaxations of forms, paths and saddles in the DFT code, 15 runs (146 to 147 atoms): 18 to 176 s each on one H100.", "r²SCAN single point, with a search for lower electronic states, in the DFT code, 13 runs (108 to 147 atoms): 38 to 74 s each on one H100.", "PBEsol stresses of the perfect crystal, for its lattice, in the DFT code (1 atoms): 4 s on 16 vCPUs (AMD EPYC).", "PBEsol single point, with a search for lower electronic states, in the DFT code, 8 runs (107 to 147 atoms): 24 to 41 s each on one H100.", "RPBE stresses of the perfect crystal, for its lattice, in the DFT code (1 atoms): 5 s on 16 vCPUs (AMD EPYC).", "RPBE single point, with a search for lower electronic states, in the DFT code, 8 runs (107 to 147 atoms): 24 to 36 s each on one H100.", "r²SCAN single point, with a search for lower electronic states, in the DFT code (147 atoms): 46 s on one H200.", "PBEsol single point, with a search for lower electronic states, in the DFT code (147 atoms): 26 s on one H200.", "RPBE single point, with a search for lower electronic states, in the DFT code (147 atoms): 28 s on one H200.", "r²SCAN relaxations of forms, paths and saddles in the DFT code, 5 runs (107 to 108 atoms): 200 to 435 s each on 8 vCPUs (AMD EPYC, AMD EPYC 9755).", "r²SCAN single point, with a search for lower electronic states, in the DFT code, 4 runs (107 atoms): 656 to 791 s each on 16 vCPUs (AMD EPYC, Intel Xeon, Intel Xeon 6975P-C)."]}